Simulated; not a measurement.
{"material": "P-3m1 HfS₂(0001) on C2/c SrAl₄O₇(100)", "family": "junctions of semiconductors and insulators", "design": {"substrate": "SrAl4O7", "film": "HfS2", "fit": 1}, "method": "One abrupt interface between two stoichiometric slabs in vacuum, at 0 K, with the film strained to the substrate. Indices are on the axes of each space group's standard setting. Each crystal was relaxed beforehand in r²SCAN+rVV10 in VASP. The learned potential PET-MAD ranked its faces and endings, and with D3 chose the arrangement, and but for magnetic metals and some other magnets set the film's thinning and inner displacements and each slab's far face, which DFT holds as they are. r²SCAN+rVV10 in our DFT code (PAW, 480 eV, dipole correction) relaxed up to 6 Å on each side of the interface, and the same atoms of each slab alone, for up to three pairs of endings. The values are those of the pair with the highest work of separation less the cost of its two cuts, which is the potential's less what the bare slabs gain in DFT. Band edges are those of the unstrained bulk crystals in HSE06, plus any spin–orbit shift from r²SCAN in VASP, lined up by the atoms' potentials in each slab's middle, and followed to the interface along any field there.", "check_against_measurements": {"summary": "The valence offsets were compared with published measurements on 103 pairs, whatever face was measured, and the conduction offsets on 40, many of them derived from measured gaps. They were 0.91 and 0.93 eV off (root mean square). Half of the valence offsets were within 0.38 eV, but 19 missed by over 1 eV, and the worst by 3.9 eV. Sorted afterwards, those with a face that is said to be made neutral by a partly filled plane, or with a warning of a field, did no better than predicting no change, and those with a gap of over 6 eV were about 1.2 eV off. The work and the dipole are unchecked. About a fifth of the library was added after this comparison: most of its magnets, ordered alloys and semimetals, every crystal of over 24 atoms, and those with Pr, Nd or a noble gas.", "properties": {"valence offset": {"bar": "missed, with a mean error in a change of 0.92 eV, against a bar of 0.35 and 1.76 for predicting no change", "least_change_taken_as_resolved": "0.95 eV"}, "conduction offset": {"bar": "missed, with a mean error in a change of 0.70 eV, against a bar of 0.35 and 1.42 for predicting no change", "least_change_taken_as_resolved": "0.95 eV"}}}, "warnings": ["Nothing tests how far the two crystals would react in time, or whether this interface could be grown. Other faces, endings or oxygen contents can give very different values."], "caution": "Some of these results are doubtful; see the notes after them.", "substrate": {"formula": "SrAl4O7", "space_group": "C2/c", "lattice_lengths_A": [13.008, 9.011, 5.534], "face": "(100)", "cells_in_the_ending": 1, "outer_planes_before_relaxing": "SrO, Al₂O₄ at 1.5 Å, Al₂O₂ at 2.2 Å (the cut goes through a plane of Sr₂O₂, and leaves it partly filled, with SrO)", "on_the_relaxed_bare_face": "each element's outermost atom lies at a depth of 0.0 Å for O, 0.3 Å for Sr and 1.1 Å for Al", "hse06_gap_eV": 5.59, "r2scan_rvv10_gap_without_spin_orbit_coupling_eV": 4.42, "spin_orbit_coupling_included": true, "bare_ionisation_energy_eV": 6.32, "bare_electron_affinity_eV": 0.73}, "film": {"formula": "HfS2", "space_group": "P-3m1", "lattice_lengths_A": [3.63, 3.63, 5.885], "face": "(0001)", "cells_in_the_ending": 1, "outer_planes_before_relaxing": "S, Hf at 1.4 Å, S at 2.9 Å", "on_the_relaxed_bare_face": "each element's outermost atom lies at a depth of 0.0 Å for S and 1.5 Å for Hf", "note": "The lattice lengths are the unstrained crystal's, and the bare levels the strained film's.", "hse06_gap_eV": 1.85, "r2scan_rvv10_gap_without_spin_orbit_coupling_eV": 1.33, "spin_orbit_coupling_included": true, "bare_ionisation_energy_eV": 6.77, "bare_electron_affinity_eV": 4.92}, "fit": "9 cells of HfS₂(0001) on 2 of SrAl₄O₇(100), with [2-1-10] along [01-1], in 99.7 Å² and 252 atoms; the film is strained by +1.6% and −4.4% in the plane and +1.4% along its normal", "values": {"valence_offset_eV": -0.3, "conduction_offset_eV": -4.04, "work_of_separation_J_per_m2": 0.3, "shortest_distance_across_A": 2.81, "interface_dipole_eV": 0.15, "alignment": "staggered (type II), with the lower conduction edge in HfS₂ and the higher valence edge in SrAl₄O₇"}, "standard_errors": {}, "definitions": {"valence_offset_eV": "The film's valence edge less the substrate's.", "conduction_offset_eV": "The film's conduction edge less the substrate's.", "work_of_separation_J_per_m2": "The energy to part the interface into two relaxed slabs, with the film still strained.", "shortest_distance_across_A": "The shortest distance between an atom of the substrate and one of the film.", "interface_dipole_eV": "How far joining raises the film's levels against the substrate's, from where a common vacuum level puts them."}, "search": ["the learned potential PET-MAD, with D3's dispersion, relaxed 32 placings, and has a work of separation of 0.43 J/m² for this one", "SrAl₄O₇ ends, before relaxing and in one cell of its face, in SrO, Al₂O₄ at 1.5 Å, Al₂O₂ at 2.2 Å (the cut goes through a plane of Sr₂O₂, and leaves it partly filled, with SrO)", "HfS₂ ends, before relaxing and in one cell of its face, in S, Hf at 1.4 Å, S at 2.9 Å"], "other_endings": [], "bonding": "shortest distance across 2.81 Å (S–O, the film's atom first); contacts within 1.17 times their covalent radii and 0.7 Å of both atoms' shortest: S–Sr 4.0 per nm² at 3.10–3.37 Å", "structure": {"cell_A": [[5.534, 9.011, 0.0], [-5.534, 9.011, 0.0], [0.0, 0.0, 56.0]], "symbols": "Sr O O O Al Al O O Al Al O O O O Al Al O O Al Al O O Sr Sr O O O O Al Al O O Al Al O O O O Al Al O O Al Al O O Sr Sr O O O O Al Al O O Al Al O O O O Al Al O O Al Al O O Sr O Sr O O O Al Al O O Al Al O O O O Al Al O O Al Al O O Sr Sr O O O O Al Al O O Al Al O O O O Al Al O O Al Al O O Sr Sr O O O O Al Al O O Al Al O O O O Al Al O O Al Al O O Sr O S Hf S S Hf S S Hf S S Hf S S Hf S S Hf S S Hf S S Hf S S Hf S S Hf S S Hf S S Hf S S Hf S S Hf S S Hf S S Hf S S Hf S S Hf S S Hf S S Hf S S Hf S S Hf S S Hf S S Hf S S Hf S S Hf S S Hf S S Hf S S Hf S S Hf S S Hf S S Hf S S Hf S S Hf S S Hf S S Hf S", "substrate_atoms": 144, "positions_from_the_learned_potential_A": [[-1.15, 15.61, 7.71], [3.36, 8.81, 7.42], [0.37, 4.99, 8.54], [-2.26, 13.52, 8.38], [2.05, 8.6, 8.68], [-1.14, 9.76, 8.52], [2.35, 6.95, 9.03], [-0.38, 11.25, 8.39], [1.94, 5.26, 9.17], [-0.8, 12.78, 9.0], [0.23, 8.62, 9.14], [-2.58, 9.83, 9.6], [1.82, 4.8, 10.88], [-0.95, 12.92, 10.84], [0.21, 8.2, 11.02], [-2.55, 9.8, 11.33], [-0.32, 15.62, 11.5], [-2.99, 11.29, 12.04], [0.23, 4.98, 11.69], [-2.49, 12.91, 11.77], [1.74, 8.63, 11.74], [-0.96, 9.26, 11.77], [0.55, 1.71, 13.26], [3.32, 7.3, 13.26], [0.55, 4.28, 13.26], [-2.22, 13.75, 13.26], [-3.43, 9.36, 14.75], [4.87, 8.66, 14.75], [-1.86, 12.98, 14.78], [0.91, 5.04, 14.78], [-1.32, 11.35, 14.83], [1.45, 6.68, 14.83], [-1.86, 9.8, 15.37], [0.91, 8.23, 15.37], [2.08, 4.0, 15.64], [-0.68, 14.02, 15.64], [-1.95, 9.52, 17.13], [0.81, 8.51, 17.13], [1.99, 3.72, 17.41], [-0.78, 14.3, 17.41], [-4.08, 11.18, 17.95], [-1.32, 15.85, 17.95], [-3.54, 9.55, 17.99], [4.76, 8.47, 17.99], [-1.97, 13.17, 18.03], [0.8, 4.86, 18.03], [2.35, 6.22, 19.51], [-0.42, 11.8, 19.51], [2.35, 8.78, 19.51], [-0.42, 9.24, 19.51], [-1.62, 13.89, 21.0], [1.09, 4.25, 20.97], [-0.09, 17.56, 21.09], [-2.9, 9.61, 21.01], [0.43, 6.89, 21.22], [-2.41, 11.23, 20.73], [-0.09, 14.34, 21.74], [-2.86, 12.72, 21.43], [3.86, 8.74, 21.9], [-4.44, 9.61, 21.95], [-0.13, 13.89, 23.6], [-2.85, 12.72, 23.16], [3.75, 8.27, 23.62], [-4.56, 9.73, 23.8], [3.31, 6.6, 23.75], [0.54, 2.25, 24.42], [-1.94, 13.95, 24.08], [1.24, 3.77, 24.24], [-0.19, 17.5, 24.21], [-3.1, 9.01, 24.42], [1.37, 7.0, 25.24], [2.29, 4.71, 25.32], [-1.15, 6.59, 7.71], [-2.18, 8.81, 7.42], [0.37, 14.0, 8.54], [-2.26, 4.5, 8.38], [-3.49, 8.6, 8.68], [4.4, 9.76, 8.52], [-3.18, 6.95, 9.03], [-0.38, 2.24, 8.39], [1.94, 14.27, 9.17], [-0.8, 3.77, 9.0], [0.23, 17.63, 9.14], [2.95, 9.83, 9.6], [1.82, 13.81, 10.88], [-0.95, 3.91, 10.84], [0.21, 17.21, 11.02], [2.98, 9.8, 11.33], [-0.32, 6.61, 11.5], [2.55, 11.29, 12.04], [0.23, 13.99, 11.69], [3.04, 12.91, 11.77], [-3.79, 8.63, 11.74], [4.57, 9.26, 11.77], [0.55, 10.73, 13.26], [-2.22, 7.3, 13.26], [0.55, 13.29, 13.26], [-2.22, 4.73, 13.26], [2.1, 9.36, 14.75], [-0.67, 8.66, 14.75], [-1.86, 3.97, 14.78], [0.91, 14.05, 14.78], [-1.32, 2.34, 14.83], [-4.09, 6.68, 14.83], [3.67, 9.8, 15.37], [-4.63, 8.23, 15.37], [2.08, 13.01, 15.64], [-0.68, 5.01, 15.64], [3.58, 9.52, 17.13], [-4.72, 8.51, 17.13], [1.99, 12.73, 17.41], [-0.78, 5.29, 17.41], [1.45, 11.18, 17.95], [-1.32, 6.84, 17.95], [1.99, 9.55, 17.99], [-0.78, 8.47, 17.99], [-1.97, 4.16, 18.03], [0.8, 13.87, 18.03], [-3.18, 6.22, 19.51], [-0.42, 2.79, 19.51], [-3.18, 8.78, 19.51], [5.12, 9.24, 19.51], [-1.62, 4.87, 21.0], [1.08, 13.27, 20.97], [-0.1, 8.53, 21.09], [2.62, 9.62, 21.0], [0.44, 15.91, 21.23], [3.1, 11.23, 20.69], [-0.09, 5.31, 21.74], [2.67, 12.72, 21.42], [-1.68, 8.71, 21.91], [1.08, 9.6, 21.93], [-0.14, 4.85, 23.59], [2.68, 12.68, 23.14], [-1.79, 8.22, 23.63], [0.94, 9.72, 23.77], [-2.26, 6.55, 23.75], [0.47, 11.25, 24.36], [-1.95, 4.89, 24.07], [1.23, 12.74, 24.22], [-0.19, 8.45, 24.2], [2.43, 9.07, 24.39], [-4.24, 6.93, 25.2], [2.28, 13.66, 25.31], [0.5, 4.04, 48.58], [-1.35, 5.01, 47.12], [0.5, 5.98, 45.66], [0.5, 3.93, 42.64], [-1.34, 4.9, 41.18], [0.5, 5.87, 39.72], [0.5, 3.93, 36.68], [-1.34, 4.9, 35.22], [0.5, 5.87, 33.76], [0.53, 3.81, 30.73], [-1.36, 4.76, 29.36], [0.45, 5.76, 27.87], [2.34, 7.05, 48.58], [0.5, 8.01, 47.12], [2.34, 8.98, 45.66], [2.34, 6.94, 42.64], [0.5, 7.91, 41.18], [2.34, 8.87, 39.72], [2.34, 6.94, 36.68], [0.5, 7.91, 35.22], [2.34, 8.87, 33.76], [2.36, 6.81, 30.74], [0.49, 7.8, 29.36], [2.32, 8.74, 27.82], [4.19, 10.05, 48.58], [2.34, 11.02, 47.12], [-1.35, 2.98, 45.66], [4.19, 9.94, 42.64], [2.35, 10.91, 41.18], [-1.35, 2.87, 39.72], [4.19, 9.94, 36.68], [2.35, 10.91, 35.22], [-1.35, 2.87, 33.76], [4.19, 9.84, 30.7], [2.34, 10.8, 29.23], [-1.35, 2.79, 27.81], [-3.19, 10.05, 48.58], [0.5, 2.0, 47.12], [-3.19, 11.99, 45.66], [-3.19, 9.94, 42.64], [0.5, 1.9, 41.18], [-3.19, 11.88, 39.72], [-3.19, 9.94, 36.68], [0.5, 1.9, 35.22], [-3.19, 11.88, 33.76], [-3.19, 9.87, 30.75], [0.5, 1.8, 29.24], [-3.19, 11.76, 27.8], [-1.34, 13.06, 48.58], [2.34, 5.01, 47.12], [-1.35, 14.99, 45.66], [-1.35, 12.94, 42.64], [2.35, 4.9, 41.18], [-1.35, 14.88, 39.72], [-1.35, 12.94, 36.68], [2.35, 4.9, 35.22], [-1.35, 14.88, 33.76], [-1.36, 12.83, 30.73], [2.36, 4.77, 29.25], [-1.32, 14.78, 27.79], [0.5, 16.06, 48.58], [4.19, 8.01, 47.12], [-5.04, 8.98, 45.66], [0.5, 15.95, 42.64], [4.19, 7.91, 41.18], [-5.04, 8.87, 39.72], [0.5, 15.95, 36.68], [4.19, 7.91, 35.22], [-5.04, 8.87, 33.76], [0.47, 15.84, 30.78], [4.2, 7.79, 29.3], [-5.0, 8.74, 27.83], [-1.34, 7.05, 48.58], [-3.19, 8.01, 47.12], [-1.35, 8.98, 45.66], [-1.35, 6.94, 42.64], [-3.19, 7.91, 41.18], [-1.35, 8.87, 39.72], [-1.35, 6.94, 36.68], [-3.19, 7.91, 35.22], [-1.35, 8.87, 33.76], [-1.33, 6.82, 30.82], [-3.18, 7.8, 29.39], [-1.35, 8.73, 27.85], [0.5, 10.05, 48.58], [-1.35, 11.02, 47.12], [0.5, 11.99, 45.66], [0.5, 9.94, 42.64], [-1.34, 10.91, 41.18], [0.5, 11.88, 39.72], [0.5, 9.94, 36.68], [-1.34, 10.91, 35.22], [0.5, 11.88, 33.76], [0.5, 9.86, 30.73], [-1.35, 10.8, 29.24], [0.5, 11.79, 27.8], [2.34, 13.06, 48.58], [0.5, 14.02, 47.12], [-3.19, 5.98, 45.66], [2.34, 12.94, 42.64], [0.5, 13.91, 41.18], [-3.19, 5.87, 39.72], [2.34, 12.94, 36.68], [0.5, 13.91, 35.22], [-3.19, 5.87, 33.76], [2.32, 12.8, 30.76], [0.5, 13.79, 29.31], [-3.17, 5.78, 27.93]], "relaxed_positions_A": [[-1.15, 15.61, 7.71], [3.36, 8.81, 7.42], [0.37, 4.99, 8.54], [-2.26, 13.52, 8.38], [2.05, 8.6, 8.68], [-1.14, 9.76, 8.52], [2.35, 6.95, 9.03], [-0.38, 11.25, 8.39], [1.94, 5.26, 9.17], [-0.8, 12.78, 9.0], [0.23, 8.62, 9.14], [-2.58, 9.83, 9.6], [1.82, 4.8, 10.88], [-0.95, 12.92, 10.84], [0.21, 8.2, 11.02], [-2.55, 9.8, 11.33], [-0.32, 15.62, 11.5], [-2.99, 11.29, 12.04], [0.23, 4.98, 11.69], [-2.49, 12.91, 11.77], [1.74, 8.63, 11.74], [-0.96, 9.26, 11.77], [0.55, 1.71, 13.26], [3.32, 7.3, 13.26], [0.55, 4.28, 13.26], [-2.22, 13.75, 13.26], [-3.43, 9.36, 14.75], [4.87, 8.66, 14.75], [-1.86, 12.98, 14.78], [0.91, 5.04, 14.78], [-1.32, 11.35, 14.83], [1.45, 6.68, 14.83], [-1.86, 9.8, 15.37], [0.91, 8.23, 15.37], [2.08, 4.0, 15.64], [-0.68, 14.02, 15.64], [-1.95, 9.52, 17.13], [0.81, 8.51, 17.13], [1.99, 3.72, 17.41], [-0.78, 14.3, 17.41], [-4.08, 11.18, 17.95], [-1.32, 15.85, 17.95], [-3.54, 9.55, 17.99], [4.76, 8.47, 17.99], [-1.97, 13.17, 18.03], [0.8, 4.86, 18.03], [2.35, 6.22, 19.51], [-0.42, 11.8, 19.51], [2.35, 8.78, 19.51], [-0.42, 9.24, 19.51], [-1.62, 13.9, 21.04], [1.1, 4.25, 21.0], [-0.09, 17.57, 21.09], [-2.91, 9.61, 21.01], [0.45, 6.9, 21.27], [-2.4, 11.23, 20.75], [-0.08, 14.34, 21.74], [-2.85, 12.72, 21.44], [3.86, 8.73, 21.91], [-4.45, 9.61, 21.96], [-0.11, 13.9, 23.61], [-2.84, 12.71, 23.17], [3.73, 8.27, 23.62], [-4.58, 9.74, 23.8], [3.32, 6.59, 23.77], [0.54, 2.26, 24.46], [-1.93, 13.94, 24.08], [1.26, 3.76, 24.25], [-0.23, 17.54, 24.25], [-3.13, 9.01, 24.42], [1.31, 6.96, 25.13], [2.31, 4.7, 25.35], [-1.15, 6.59, 7.71], [-2.18, 8.81, 7.42], [0.37, 14.0, 8.54], [-2.26, 4.5, 8.38], [-3.49, 8.6, 8.68], [4.4, 9.76, 8.52], [-3.18, 6.95, 9.03], [-0.38, 2.24, 8.39], [1.94, 14.27, 9.17], [-0.8, 3.77, 9.0], [0.23, 17.63, 9.14], [2.95, 9.83, 9.6], [1.82, 13.81, 10.88], [-0.95, 3.91, 10.84], [0.21, 17.21, 11.02], [2.98, 9.8, 11.33], [-0.32, 6.61, 11.5], [2.55, 11.29, 12.04], [0.23, 13.99, 11.69], [3.04, 12.91, 11.77], [-3.79, 8.63, 11.74], [4.57, 9.26, 11.77], [0.55, 10.73, 13.26], [-2.22, 7.3, 13.26], [0.55, 13.29, 13.26], [-2.22, 4.73, 13.26], [2.1, 9.36, 14.75], [-0.67, 8.66, 14.75], [-1.86, 3.97, 14.78], [0.91, 14.05, 14.78], [-1.32, 2.34, 14.83], [-4.09, 6.68, 14.83], [3.67, 9.8, 15.37], [-4.63, 8.23, 15.37], [2.08, 13.01, 15.64], [-0.68, 5.01, 15.64], [3.58, 9.52, 17.13], [-4.72, 8.51, 17.13], [1.99, 12.73, 17.41], [-0.78, 5.29, 17.41], [1.45, 11.18, 17.95], [-1.32, 6.84, 17.95], [1.99, 9.55, 17.99], [-0.78, 8.47, 17.99], [-1.97, 4.16, 18.03], [0.8, 13.87, 18.03], [-3.18, 6.22, 19.51], [-0.42, 2.79, 19.51], [-3.18, 8.78, 19.51], [5.12, 9.24, 19.51], [-1.62, 4.89, 21.04], [1.09, 13.27, 20.99], [-0.1, 8.54, 21.08], [2.62, 9.62, 21.0], [0.44, 15.92, 21.27], [3.12, 11.23, 20.73], [-0.08, 5.32, 21.74], [2.68, 12.72, 21.43], [-1.69, 8.7, 21.91], [1.08, 9.61, 21.94], [-0.12, 4.87, 23.62], [2.7, 12.68, 23.16], [-1.81, 8.24, 23.63], [0.93, 9.74, 23.77], [-2.23, 6.56, 23.78], [0.48, 11.27, 24.4], [-1.93, 4.9, 24.08], [1.25, 12.75, 24.22], [-0.22, 8.51, 24.24], [2.4, 9.05, 24.39], [-4.27, 6.93, 25.12], [2.3, 13.66, 25.33], [0.5, 4.05, 48.56], [-1.35, 5.01, 47.1], [0.5, 5.99, 45.64], [0.5, 3.94, 42.63], [-1.34, 4.91, 41.17], [0.5, 5.88, 39.71], [0.5, 3.94, 36.66], [-1.34, 4.91, 35.2], [0.5, 5.88, 33.74], [0.53, 3.81, 30.72], [-1.36, 4.77, 29.35], [0.45, 5.76, 27.85], [2.35, 7.05, 48.56], [0.5, 8.02, 47.1], [2.34, 8.99, 45.64], [2.35, 6.94, 42.63], [0.5, 7.91, 41.17], [2.34, 8.88, 39.71], [2.35, 6.94, 36.66], [0.5, 7.91, 35.2], [2.34, 8.88, 33.74], [2.36, 6.8, 30.73], [0.49, 7.8, 29.34], [2.33, 8.74, 27.81], [4.19, 10.06, 48.56], [2.34, 11.02, 47.1], [-1.35, 2.98, 45.64], [4.19, 9.94, 42.63], [2.35, 10.92, 41.17], [-1.35, 2.87, 39.71], [4.19, 9.94, 36.66], [2.35, 10.92, 35.2], [-1.35, 2.87, 33.74], [4.19, 9.84, 30.7], [2.34, 10.8, 29.21], [-1.35, 2.79, 27.8], [-3.19, 10.06, 48.56], [0.5, 2.01, 47.1], [-3.19, 11.99, 45.64], [-3.19, 9.94, 42.63], [0.5, 1.9, 41.17], [-3.19, 11.88, 39.71], [-3.19, 9.94, 36.66], [0.5, 1.9, 35.2], [-3.19, 11.88, 33.74], [-3.19, 9.86, 30.74], [0.51, 1.8, 29.22], [-3.19, 11.76, 27.78], [-1.34, 13.06, 48.56], [2.34, 5.01, 47.1], [-1.35, 15.0, 45.64], [-1.34, 12.95, 42.63], [2.35, 4.91, 41.17], [-1.35, 14.89, 39.71], [-1.34, 12.95, 36.66], [2.35, 4.91, 35.2], [-1.35, 14.89, 33.74], [-1.37, 12.82, 30.72], [2.36, 4.77, 29.22], [-1.31, 14.78, 27.79], [0.5, 16.07, 48.56], [4.19, 8.02, 47.1], [-5.04, 8.99, 45.64], [0.5, 15.95, 42.63], [4.19, 7.91, 41.17], [-5.03, 8.88, 39.71], [0.5, 15.95, 36.66], [4.19, 7.91, 35.2], [-5.03, 8.88, 33.74], [0.47, 15.84, 30.78], [4.19, 7.8, 29.29], [-5.01, 8.74, 27.82], [-1.34, 7.05, 48.56], [-3.19, 8.02, 47.1], [-1.35, 8.99, 45.64], [-1.34, 6.94, 42.63], [-3.19, 7.91, 41.17], [-1.35, 8.88, 39.71], [-1.34, 6.94, 36.66], [-3.19, 7.91, 35.2], [-1.35, 8.88, 33.74], [-1.33, 6.82, 30.81], [-3.18, 7.8, 29.37], [-1.35, 8.73, 27.83], [0.5, 10.06, 48.56], [-1.35, 11.02, 47.1], [0.5, 11.99, 45.64], [0.5, 9.94, 42.63], [-1.34, 10.92, 41.17], [0.5, 11.88, 39.71], [0.5, 9.94, 36.66], [-1.34, 10.92, 35.2], [0.5, 11.88, 33.74], [0.5, 9.85, 30.72], [-1.35, 10.8, 29.22], [0.5, 11.79, 27.79], [2.35, 13.06, 48.56], [0.5, 14.03, 47.1], [-3.19, 5.99, 45.64], [2.35, 12.95, 42.63], [0.5, 13.92, 41.17], [-3.19, 5.88, 39.71], [2.35, 12.95, 36.66], [0.5, 13.92, 35.2], [-3.19, 5.88, 33.74], [2.33, 12.79, 30.76], [0.5, 13.79, 29.31], [-3.17, 5.77, 27.91]], "largest_force_eV_per_A": 0.014}, "notes_on_the_results": {"warnings": ["SrAl₄O₇'s bare levels, and so the dipole, are those of its partly filled plane, and may be far from a real surface's. So may the line-up, where the crystals hardly bond."]}, "run_times": ["structure search with the learned potential PET-MAD and D3 (252 atoms): 615 s on 16 vCPUs (AMD EPYC).", "r²SCAN+rVV10 potentials and edges of a bulk crystal in our DFT code, 2 runs (3 to 24 atoms): 5 to 6 s each on 16 vCPUs (AMD EPYC).", "HSE06 band edges of a bulk crystal in our DFT code, 2 runs (3 to 24 atoms): 8 to 15 s each on 16 vCPUs (AMD EPYC).", "r²SCAN+rVV10 relaxation of a slab in our DFT code, 3 runs (108 to 252 atoms): 55 to 835 s each on 16 vCPUs (AMD EPYC, Intel Xeon).", "r²SCAN+rVV10 single point of a slab in our DFT code, 3 runs (108 to 252 atoms): 67 to 235 s each on 16 vCPUs (AMD EPYC, Intel Xeon)."]}